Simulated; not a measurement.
{"reaction": "ReCl5 + Si2H6 → ReHCl4 + SiH3SiH2Cl", "what": "Exchange of ligands in the gas: Cl on Re changes places with H on the Si of Si2H6.", "about": "One reaction of two uncharged molecules in the gas. The first is a precursor for atomic layer or chemical vapour deposition, a fragment of one or the product of its earlier exchanges, and the other a co-reactant, etchant, by-product or radical that it may meet. Such reactions run where doses overlap, and are only analogues of those on a surface. The reaction was listed by rule, so the same pair may react faster in another way, and its molecules may never have been made. Each is taken as a monomer, though some, such as BH3 and many of Al's, dimerise. Formulas show which atoms are joined, and no multiple bonds.", "method": {"program": "PySCF 2.15.1, in Gaussian basis sets with density fitting. Elements beyond Kr have scalar-relativistic core potentials, and lighter ones no relativity.", "search": "The learned potential OrbMol-v2 searched each molecule's shapes, conformers and spins. It sought the path from random guesses with the bonds half made, and by drawing the free molecules together, and followed each saddle down on both sides. Isomers of one complex are taken to interconvert freely.", "structures": "The lowest few forms of each molecule and the lowest path's saddles were relaxed in ωB97X-D3(BJ), in def2-TZVP with def2-SVP on C and H. So were that path's intermediates, and the reactants' complex and the deepest one where the potential binds them by over 34 kJ/mol, in one whole spin. That functional also gave the harmonic vibrations (by finite differences), the dipoles, the Mayer bond orders and the Hirshfeld charges, whose free atoms are spherical, spin-restricted Hartree–Fock ones. A structure that is marked as repeated is ωB97X-V's instead, as are its vibrations.", "energies": "Single points on those structures in def2-TZVPD, with no counterpoise correction. ωB97M-V is the main method, and each molecule has the spin that is lowest in it. Open shells are unrestricted, and so is a singlet saddle, pair's complex or molecule with a partly filled d shell, where ωB97X-D3(BJ) finds that lower. Those states were tested for stability only in that functional, from which the others start. The d⁰ molecules of Cr, Ru and Os were tested too, unless a doubt says otherwise, but are taken as open shells only where all four functionals prefer that by 8 kJ/mol or more, since exact exchange favours it. Other singlet molecules are restricted and untested. r²SCAN has no exact exchange, and usually puts barriers too low. Spin–orbit coupling is left out, but for the levels of free O, OH and halogen atoms, which are from separate first-order PBE0 runs in our DFT code.", "CCSD(T)": "On restricted Hartree–Fock orbitals with a frozen core, in def2-TZVPP, plus MP2's change on going to def2-QZVPP. It isn't extrapolated to a complete basis. Transition metals' outer s and p shells, and the d shells of Ga to Br and In to I, are correlated in these valence bases with no counterpoise correction, which overbinds their saddles and complexes (by up to 26 kJ/mol, or 39%, in a few tests in MP2).", "thermal_terms": "Ideal gases at 1 bar, of rigid rotors with unscaled harmonic vibrations, each in one conformer. The entropy of modes under about 100 cm⁻¹ is damped by Grimme's formula. All the methods share these terms.", "rates": "Transition-state theory from the free reactants over each saddle, with Eckart's tunnelling. That is in series with their meeting, as hard spheres 5 Å across, and with the products' parting, by detailed balance with such a meeting (or for a single product, with its falling apart at kT/h). They're forward rates, in the limit of high pressure, with any complex in a steady state. An error of 10 kJ/mol changes one eightfold at 300 °C. The shared entropies' error can be tenfold too, and isn't in the spread."}, "known_errors": ["Against measurements on small molecules, ωB97M-V missed three of our five marks. Its reaction enthalpies are off by 7 kJ/mol on average (8%) in 27 cases with no transition metal, which passed, and by 20 (24%) in 14 with one, which missed. Its 16 rates of abstraction are off threefold on average, which passed. Its 12 other rates are off twentyfold, and their changes between like cases by 106%, which missed. The worst are its only two of transition metals: Ti(NMe2)4 with NH3 is ten million times too slow, for no known reason, and Fe(CO)4 with H2, which changes spin, 20,000 times too fast. Its 20 activation energies are off by 7 kJ/mol (42%), which missed. In that order CCSD(T), which lacks that Ti case, is off by 6%, 16%, elevenfold, eightfold and 21%. Four more cases have no calculated rate. Nearly all the rates are of silanes and germanes, and none is of Mo, W, Ru, Rh or Ir, nor of an exchange between centres, a silylation, an addition to an oxo or a transfer of O.", "In 47 random cases with a rate, most of them small, a separate search from other random starts gave one over ten times higher in 1 (2%), by 300,000 times, and over ten times lower in 2.", "DFT refines only the potential's lowest saddle for a stage, unless that fails. "], "molecules": {"ReCl5": {"spin": "triplet", "other_spins_over_it_kJ_mol": {"singlet, as one determinant that mixes spins (⟨S²⟩ is 1.00 in ωB97M-V), so the pure spin's gap can be twice this": {"ωB97M-V": 32.3, "PW6B95-D3(BJ)": 27.5, "PBE0-D3(BJ)": 29.9, "r²SCAN-D4": 32.7}}, "reacting_bonds": ["Re–Cl 2.29 Å, order 1.04"], "charges_e": ["Re +0.46"], "dipole_D": 0.01, "symmetry_number": 6}, "Si2H6": {"spin": "singlet", "reacting_bonds": ["Si–H 1.49 Å, order 0.95"], "charges_e": ["Si +0.20"], "dipole_D": 0.0, "symmetry_number": 6}, "ReHCl4": {"spin": "triplet", "other_spins_over_it_kJ_mol": {"singlet, as one determinant that mixes spins (⟨S²⟩ is 1.00 in ωB97M-V), so the pure spin's gap can be twice this": {"ωB97M-V": 31.5, "PW6B95-D3(BJ)": 27.7, "PBE0-D3(BJ)": 29.8, "r²SCAN-D4": 33.3}}, "reacting_bonds": ["Re–H 1.63 Å, order 0.94"], "charges_e": ["Re +0.43"], "dipole_D": 0.05, "symmetry_number": 2}, "SiH3SiH2Cl": {"spin": "singlet", "reacting_bonds": ["Si–Cl 2.06 Å, order 1.11"], "charges_e": ["Si +0.25"], "dipole_D": 1.44, "symmetry_number": 1}}, "reaction_enthalpy_at_298_K_kJ_mol": {"ωB97M-V": -31.2, "PW6B95-D3(BJ)": -20.2, "PBE0-D3(BJ)": -22.6, "r²SCAN-D4": -15.9, "CCSD(T)": -23.4, "range": "15.3 kJ/mol, 68% of their mean size", "signs": "agree"}, "of_which_zero_point_kJ_mol": 2.3, "reaction_entropy_at_298_K_J_mol_K": 34.1, "ωB97M-V_reaction_free_energy_at_1_bar_kJ_mol": {"100 °C": -43.7, "200 °C": -46.7, "300 °C": -49.7, "400 °C": -52.5}, "paths": [{"whole_spin": "triplet", "tries": 192, "path": "The lowest found. A lower one may exist.", "stages": [{"saddle_between": "the reactants' complex and the products' complex, by descents in DFT", "imaginary_mode_cm-1": "136i", "enthalpy_over_the_free_reactants_at_298_K_kJ_mol": {"ωB97M-V": 37.5, "PW6B95-D3(BJ)": 36.9, "PBE0-D3(BJ)": 36.1, "r²SCAN-D4": 43.6, "range": "7.5 kJ/mol, 19% of their mean size", "signs": "agree"}, "of_which_zero_point_kJ_mol": 6.0, "entropy_at_298_K_J_mol_K": -158.9, "parting": ["Re–Cl 2.42 Å, order 0.58", "Si–H 1.81 Å, order 0.29"], "forming": ["Re–H 1.71 Å, order 0.59", "Si–Cl 2.41 Å, order 0.56"], "other_bonds_between_the_two": ["Re–Si 3.03 Å, order 0.21", "Cl–Si 2.89 Å, order 0.16"], "charge_on_the_first_reactants_atoms_e": -0.06, "spin_on_them": 1.99, "structure_Å": "Re 0.00 0.00 0.00; Cl -0.86 -1.09 1.87; Cl 1.22 -2.03 -0.50; Cl 1.76 0.72 1.20; Cl 0.07 0.51 -2.17; Cl -1.32 1.79 0.37; Si -0.32 -4.61 0.79; H -1.45 -5.55 1.01; H 0.20 -4.14 2.10; H 0.76 -5.28 0.02; Si -1.07 -2.80 -0.46; H -1.26 -1.00 -0.58; H -2.47 -2.48 -0.06; H -1.05 -2.98 -1.93"}], "lowest_complexes_found": [{"what": "the products' complex", "enthalpy_over_the_free_reactants_at_298_K_kJ_mol": {"ωB97M-V": -66.9, "PW6B95-D3(BJ)": -57.2, "PBE0-D3(BJ)": -60.3, "r²SCAN-D4": -46.9, "range": "20.0 kJ/mol, 35% of their mean size", "signs": "agree"}, "entropy_at_298_K_J_mol_K": -145.9, "parting": ["Re–Cl 4.44 Å, order 0.03", "Si–H 3.14 Å, order 0.00"], "forming": ["Re–H 1.63 Å, order 0.89", "Si–Cl 2.06 Å, order 1.17"], "other_bonds_between_the_two": ["Re–Si 3.07 Å, order 0.19", "Re–H 1.80 Å, order 0.39", "Cl–Si 2.82 Å, order 0.18"], "charge_on_the_first_reactants_atoms_e": -0.19, "spin_on_them": 2.0}]}], "rates": {"°C": [100, 200, 300, 400], "log10_rate_constant_cm3_per_molecule_and_s": {"ωB97M-V": [-20.1, -18.9, -18.1, -17.5], "PW6B95-D3(BJ)": [-20.0, -18.8, -18.0, -17.4], "PBE0-D3(BJ)": [-19.9, -18.7, -17.9, -17.4], "r²SCAN-D4": [-20.9, -19.5, -18.6, -17.9], "range": [1.0, 0.8, 0.7, 0.5]}, "ωB97M-V_log10_chance_per_collision": [-10.5, -9.4, -8.6, -8.1], "ωB97M-V_limited_at_300_°C_by": "a saddle", "ωB97M-V_tunnelling_factor_at_the_highest_saddle": [1.0, 1.0, 1.0, 1.0]}, "doubts": ["An open 5d shell has strong spin–orbit coupling, which is left out, and can move these energies by tens of kJ/mol."], "run_times": ["search over shapes, conformers and spins, with the learned potential OrbMol-v2, 4 runs (6 to 8 atoms): 12 to 32 s each on 4 vCPUs (AMD EPYC, Intel Xeon).", "ωB97X-D3(BJ) relaxations and vibrations, and single points in four functionals, in PySCF, 2 runs (6 atoms): 3,505 to 4,459 s each on 16 vCPUs (AMD EPYC).", "ωB97X-D3(BJ) relaxations and vibrations, and single points in four functionals, in PySCF, 2 runs (8 atoms): 60 to 114 s each on 4 vCPUs (AMD EPYC, Intel Xeon).", "search for a reaction's path, with the learned potential OrbMol-v2, 2 runs (14 atoms): 293 to 608 s each on 16 vCPUs (AMD EPYC).", "ωB97X-D3(BJ) saddle search and vibrations, and single points in four functionals, in PySCF (14 atoms): 5,756 s on 16 vCPUs (AMD EPYC).", "ωB97X-D3(BJ) relaxation of a complex, its vibrations, and single points in four functionals, in PySCF, 2 runs (14 atoms): 3,028 to 3,292 s each on 16 vCPUs (AMD EPYC).", "ωB97X-V relaxation of a complex, its vibrations, and single points in four functionals, in PySCF (14 atoms): 3,001 s on 32 vCPUs (Intel Xeon).", "CCSD(T) in a triple-zeta basis, and MP2 in that and a quadruple-zeta one, in PySCF, 2 runs (6 atoms): 1,602 to 4,475 s each on 16 vCPUs (AMD EPYC).", "CCSD(T) in a triple-zeta basis, and MP2 in that and a quadruple-zeta one, in PySCF, 2 runs (8 atoms): 59 to 179 s each on 4 vCPUs (AMD EPYC)."]}